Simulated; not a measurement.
{"reaction": "TaF5 + GeH3 → TaF4 + GeH3F", "what": "Abstraction in the gas: GeH3 takes F from Ta.", "about": "One reaction of two uncharged molecules in the gas. The first is a precursor for atomic layer or chemical vapour deposition, a fragment of one or the product of its earlier exchanges, and the other a co-reactant, etchant, by-product or radical that it may meet. Such reactions run where doses overlap, and are only analogues of those on a surface. The reaction was listed by rule, so the same pair may react faster in another way, and its molecules may never have been made. Each is taken as a monomer, though some, such as BH3 and many of Al's, dimerise. Formulas show which atoms are joined, and no multiple bonds.", "method": {"program": "PySCF 2.15.1, in Gaussian basis sets with density fitting. Elements beyond Kr have scalar-relativistic core potentials, and lighter ones no relativity.", "search": "The learned potential OrbMol-v2 searched each molecule's shapes, conformers and spins. It sought the path from random guesses with the bonds half made, and by drawing the free molecules together, and followed each saddle down on both sides. Isomers of one complex are taken to interconvert freely.", "structures": "The lowest few forms of each molecule and the lowest path's saddles were relaxed in ωB97X-D3(BJ), in def2-TZVP with def2-SVP on C and H. So were that path's intermediates, and the reactants' complex and the deepest one where the potential binds them by over 34 kJ/mol, in one whole spin. That functional also gave the harmonic vibrations (by finite differences), the dipoles, the Mayer bond orders and the Hirshfeld charges, whose free atoms are spherical, spin-restricted Hartree–Fock ones.", "energies": "Single points on those structures in def2-TZVPD, with no counterpoise correction. ωB97M-V is the main method, and each molecule has the spin that is lowest in it. Open shells are unrestricted, and so is a singlet saddle, pair's complex or molecule with a partly filled d shell, where ωB97X-D3(BJ) finds that lower. Those states were tested for stability only in that functional, from which the others start. The d⁰ molecules of Cr, Ru and Os were tested too, unless a doubt says otherwise, but are taken as open shells only where all four functionals prefer that by 8 kJ/mol or more, since exact exchange favours it. Other singlet molecules are restricted and untested. r²SCAN has no exact exchange, and usually puts barriers too low. Spin–orbit coupling is left out, but for the levels of free O, OH and halogen atoms, which are from separate first-order PBE0 runs in our DFT code.", "CCSD(T)": "On restricted Hartree–Fock orbitals with a frozen core, in def2-TZVPP, plus MP2's change on going to def2-QZVPP. It isn't extrapolated to a complete basis. Transition metals' outer s and p shells, and the d shells of Ga to Br and In to I, are correlated in these valence bases with no counterpoise correction, which overbinds their saddles and complexes (by up to 26 kJ/mol, or 39%, in a few tests in MP2).", "thermal_terms": "Ideal gases at 1 bar, of rigid rotors with unscaled harmonic vibrations, each in one conformer. The entropy of modes under about 100 cm⁻¹ is damped by Grimme's formula. All the methods share these terms.", "rates": "Transition-state theory from the free reactants over each saddle, with Eckart's tunnelling. That is in series with their meeting, as hard spheres 5 Å across, and with the products' parting, by detailed balance with such a meeting (or for a single product, with its falling apart at kT/h). They're forward rates, in the limit of high pressure, with any complex in a steady state. An error of 10 kJ/mol changes one eightfold at 300 °C. The shared entropies' error can be tenfold too, and isn't in the spread."}, "known_errors": ["Against measurements on small molecules, ωB97M-V missed three of our five marks. Its reaction enthalpies are off by 7 kJ/mol on average (8%) in 27 cases with no transition metal, which passed, and by 20 (24%) in 14 with one, which missed. Its 16 rates of abstraction are off threefold on average, which passed. Its 12 other rates are off twentyfold, and their changes between like cases by 106%, which missed. The worst are its only two of transition metals: Ti(NMe2)4 with NH3 is ten million times too slow, for no known reason, and Fe(CO)4 with H2, which changes spin, 20,000 times too fast. Its 20 activation energies are off by 7 kJ/mol (42%), which missed. In that order CCSD(T), which lacks that Ti case, is off by 6%, 16%, elevenfold, eightfold and 21%. Four more cases have no calculated rate. Nearly all the rates are of silanes and germanes, and none is of Mo, W, Ru, Rh or Ir, nor of an exchange between centres, a silylation, an addition to an oxo or a transfer of O.", "In 47 random cases with a rate, most of them small, a separate search from other random starts gave one over ten times higher in 1 (2%), by 300,000 times, and over ten times lower in 2.", "DFT refines only the potential's lowest saddle for a stage, unless that fails. "], "molecules": {"TaF5": {"spin": "singlet", "reacting_bonds": ["Ta–F 1.85 Å, order 1.07"], "charges_e": ["Ta +1.04"], "dipole_D": 0.01, "symmetry_number": 6}, "GeH3": {"spin": "doublet", "dipole_D": 0.02, "symmetry_number": 3}, "TaF4": {"spin": "doublet", "charges_e": ["Ta +0.90"], "dipole_D": 0.01, "symmetry_number": 4}, "GeH3F": {"spin": "singlet", "reacting_bonds": ["Ge–F 1.75 Å, order 0.92"], "charges_e": ["Ge +0.41"], "dipole_D": 2.18, "symmetry_number": 3}}, "reaction_enthalpy_at_298_K_kJ_mol": {"ωB97M-V": 45.2, "PW6B95-D3(BJ)": 44.0, "PBE0-D3(BJ)": 48.3, "r²SCAN-D4": 64.0, "CCSD(T)": 50.9, "range": "20.0 kJ/mol, 40% of their mean size", "signs": "agree"}, "of_which_zero_point_kJ_mol": 6.1, "reaction_entropy_at_298_K_J_mol_K": 12.9, "ωB97M-V_reaction_free_energy_at_1_bar_kJ_mol": {"100 °C": 40.3, "200 °C": 38.9, "300 °C": 37.6, "400 °C": 36.3}, "paths": [{"whole_spin": "doublet", "tries": 264, "path": "The lowest found. A lower one may exist.", "stages": [{"saddle_between": "the reactants' complex and the products' complex, by descents in DFT", "imaginary_mode_cm-1": "164i", "enthalpy_over_the_free_reactants_at_298_K_kJ_mol": {"ωB97M-V": 36.1, "PW6B95-D3(BJ)": 27.8, "PBE0-D3(BJ)": 34.5, "r²SCAN-D4": 35.9, "CCSD(T)": 47.1, "range": "19.3 kJ/mol, 53% of their mean size", "signs": "agree"}, "of_which_zero_point_kJ_mol": 7.1, "entropy_at_298_K_J_mol_K": -144.3, "parting": ["Ta–F 2.17 Å, order 0.37"], "forming": ["Ge–F 1.92 Å, order 0.52"], "other_bonds_between_the_two": ["Ta–Ge 2.88 Å, order 0.45"], "charge_on_the_first_reactants_atoms_e": -0.27, "spin_on_them": 0.77, "structure_Å": "Ta 0.00 0.00 0.00; F 1.72 0.51 0.58; F 0.04 0.34 -1.84; F 0.99 -1.80 -0.72; F -0.81 1.36 1.01; F -1.50 -1.12 0.21; Ge 1.10 -2.43 1.08; H 0.31 -3.71 0.87; H 0.57 -1.66 2.33; H 2.62 -2.55 1.14"}], "lowest_complexes_found": [{"what": "the reactants' complex", "enthalpy_over_the_free_reactants_at_298_K_kJ_mol": {"ωB97M-V": -14.8, "PW6B95-D3(BJ)": -22.5, "PBE0-D3(BJ)": -20.6, "r²SCAN-D4": -21.4, "range": "7.7 kJ/mol, 39% of their mean size", "signs": "agree"}, "entropy_at_298_K_J_mol_K": -133.5, "parting": ["Ta–F 1.88 Å, order 1.02"], "forming": ["Ge–F 3.15 Å, order 0.00"], "other_bonds_between_the_two": ["Ta–Ge 3.03 Å, order 0.33"], "charge_on_the_first_reactants_atoms_e": -0.21, "spin_on_them": 0.31}]}], "rates": {"°C": [100, 200, 300, 400], "log10_rate_constant_cm3_per_molecule_and_s": {"ωB97M-V": [-19.1, -17.8, -17.0, -16.4], "PW6B95-D3(BJ)": [-17.9, -16.9, -16.2, -15.8], "PBE0-D3(BJ)": [-18.8, -17.7, -16.9, -16.3], "r²SCAN-D4": [-19.1, -17.8, -17.0, -16.4], "CCSD(T)": [-20.6, -19.1, -18.0, -17.3], "range": [2.7, 2.2, 1.8, 1.5]}, "ωB97M-V_log10_chance_per_collision": [-9.5, -8.3, -7.6, -7.0], "ωB97M-V_limited_at_300_°C_by": "a saddle", "ωB97M-V_tunnelling_factor_at_the_highest_saddle": [1.0, 1.0, 1.0, 1.0]}, "doubts": ["An open 5d shell has strong spin–orbit coupling, which is left out, and can move these energies by tens of kJ/mol."], "run_times": ["search over shapes, conformers and spins, with the learned potential OrbMol-v2, 4 runs (4 to 6 atoms): 11 to 23 s each on 4 vCPUs (AMD EPYC, Intel Xeon).", "ωB97X-D3(BJ) relaxations and vibrations, and single points in four functionals, in PySCF (6 atoms): 149 s on 8 vCPUs (AMD EPYC).", "ωB97X-D3(BJ) relaxations and vibrations, and single points in four functionals, in PySCF, 2 runs (4 to 5 atoms): 32 to 65 s each on 4 vCPUs (AMD EPYC, Intel Xeon).", "ωB97X-D3(BJ) relaxations and vibrations, and single points in four functionals, in PySCF (5 atoms): 234 s on 16 vCPUs (AMD EPYC).", "search for a reaction's path, with the learned potential OrbMol-v2, 2 runs (10 atoms): 182 to 402 s each on 16 vCPUs (AMD EPYC, Intel Xeon).", "ωB97X-D3(BJ) saddle search and vibrations, and single points in four functionals, in PySCF (10 atoms): 2,950 s on 8 vCPUs (AMD EPYC).", "ωB97X-D3(BJ) relaxation of a complex, its vibrations, and single points in four functionals, in PySCF (10 atoms): 1,353 s on 8 vCPUs (AMD EPYC).", "CCSD(T) in a triple-zeta basis, and MP2 in that and a quadruple-zeta one, in PySCF (10 atoms): 11,029 s on 32 vCPUs (AMD EPYC).", "CCSD(T) in a triple-zeta basis, and MP2 in that and a quadruple-zeta one, in PySCF, 2 runs (5 to 6 atoms): 641 to 1,656 s each on 8 vCPUs (AMD EPYC).", "CCSD(T) in a triple-zeta basis, and MP2 in that and a quadruple-zeta one, in PySCF, 2 runs (4 to 5 atoms): 47 to 65 s each on 4 vCPUs (AMD EPYC, Intel Xeon)."]}